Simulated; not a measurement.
{"series": "Adsorption of the compounds MF6 on W(110), with half a layer of O in threefold hollows (2×1)", "what_changes": "the central atom M", "about": "These values are gathered from the members' own records, and the series may have further members that aren't given here. A pair of members is compared in the methods that have both. The methods disagree on it if two put it in opposite orders, each by more than any stated margin, and it's otherwise too close to tell if one is within that margin. Signs are counted likewise. A percentage is null where the mean size is within the margin. Agreement between methods doesn't show that they're right.", "quantities": [{"quantity": "adsorption energy, in eV", "methods_and_checks": ["Plane-wave PAW DFT, with one adsorbate in a periodic slab's cell. A learned potential proposed the poses, r²SCAN+rVV10 relaxed the best, and the other functionals took its lowest structure, which they relaxed again on metals and left as it was elsewhere, so another form may be lower in them. Each value is for the lowest structure found in which the adsorbate stays whole, counted from the clean slab and the free adsorbate, and is negative for binding. A member that reacted in every start, or in effect in its lowest structure, is missing. Reactions weren't searched for and no barrier was calculated, so a member with no remark on a lower product may be only metastable too. Members can also differ in their cell, as each one's coverage shows, and unlike surfaces in their slab's thickness and in how fully they're ended."], "members": [{"member": "SF6", "note": "0.9 per nm²; no bond to the surface; the search also met a lower product of a reaction, at -3.87 eV in r²SCAN+rVV10; its class is unchecked against measurements", "r²SCAN+rVV10": -0.32, "rev-vdW-DF2": -0.22}, {"member": "MoF6", "note": "0.9 per nm²; F bonded to the surface's W at 2.13 Å; the search also met a lower product of a reaction, at -2.01 eV in r²SCAN+rVV10; its class is unchecked against measurements", "r²SCAN+rVV10": -1.83, "rev-vdW-DF2": -1.23, "vdW-DF2": -1.56}, {"member": "WF6", "note": "0.9 per nm²; F bonded to the surface's W at 2.23 Å; its class is unchecked against measurements", "r²SCAN+rVV10": -0.76, "rev-vdW-DF2": -0.39, "vdW-DF2": -0.54}], "agreement": {"margin": 0.05, "all methods": {"on_each_member's_sign": {"agree": 3, "disagree": 0}, "on_each_pair's_order": {"agree": 3, "disagree": 0}}, "rev-vdW-DF2 against r²SCAN+rVV10": {"on_each_member's_sign": {"agree": 3, "disagree": 0}, "on_each_pair's_order": {"agree": 3, "disagree": 0}, "mean_difference": 0.357, "mean_absolute_difference_as_percent_of_the_mean_size": 36.8, "mean_absolute_difference_in_changes_between_members_as_percent_of_their_mean_size": 33.1}, "vdW-DF2 against r²SCAN+rVV10": {"on_each_member's_sign": {"agree": 2, "disagree": 0}, "on_each_pair's_order": {"agree": 1, "disagree": 0}, "mean_difference": 0.245, "mean_absolute_difference_as_percent_of_the_mean_size": 18.9, "mean_absolute_difference_in_changes_between_members_as_percent_of_their_mean_size": 4.7}}}]}